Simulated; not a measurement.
{"material": "Pm-3m Ti₃AlC(110) on Imma MgB₇(010)", "family": "metals on semiconductors and insulators", "design": {"substrate": "MgB7", "film": "Ti3AlC", "fit": 1}, "method": "One abrupt interface between two stoichiometric slabs in vacuum, at 0 K, with the film strained to the substrate. Indices are on the axes of each space group's standard setting. Each crystal was relaxed beforehand in r²SCAN+rVV10 in VASP. The learned potential PET-MAD ranked its faces and endings, and with D3 chose the arrangement, and but for magnetic metals and some other magnets set the film's thinning and inner displacements and each slab's far face, which DFT holds as they are. r²SCAN+rVV10 in our DFT code (PAW, 480 eV, dipole correction) relaxed up to 6 Å on each side of the interface, and the same atoms of each slab alone, for up to three pairs of endings. The values are those of the pair with the highest work of separation less the cost of its two cuts, which is the potential's less what the bare slabs gain in DFT. Band edges are those of the unstrained bulk crystals in HSE06, plus any spin–orbit shift from r²SCAN in VASP, lined up by the atoms' potentials in each slab's middle, and followed to the interface along any field there.", "check_against_measurements": {"summary": "The barriers were compared with published measurements on 249 pairs, whatever face was measured and with a pair's two barriers related by its measured gap, and were 0.45 eV off for electrons and 0.53 for holes (root mean square), with the largest misses on wide gaps. Their differences between two substrates under one metal beat predicting none, though for electrons only narrowly without the gaps of over 5 eV, but those between two metals on one substrate didn't: they were 0.44 eV off against 0.38, though 70% of those measured at 0.2 eV or more had the right sign. The works were compared with those of 62 pairs, mostly from liquid drops on ceramics or glass and then raised by 28% (the median by which the solid metals' calculated surface energies exceed their liquids' measured surface tensions), and were 0.76 J/m² too high on average, most of all on nitrides, SiC and diamond, and their differences were worse than predicting none (1.04 against 0.54 J/m²). The dipole is unchecked. Where two metals' barriers were calculated to differ by 0.65 eV or more, the measured difference was typically a third of that, so a ranking of metals is the calculation's, and may not hold in real contacts. The 25 electron barriers that were calculated at 0.6 eV or less, with 1.5 eV or more for holes, were 0.5 eV too low on average. About a fifth of the library was added after this comparison: most of its magnets, ordered alloys and semimetals, every crystal of over 24 atoms, and those with Pr, Nd or a noble gas. Eleven electron barriers with those metals, seven of them Cr's, were then 0.77 eV off, or 0.43 without Cr on BN, which was 2.2 eV too low. Three more were stopped unfinished.", "properties": {"electron barrier": {"bar": "missed, with an error in a change of substrate of 0.63 eV, against a bar of 0.40 and 1.31 for predicting no change", "least_change_taken_as_resolved": "0.65 eV"}, "hole barrier": {"bar": "missed, with an error in a change of substrate of 0.80 eV, against a bar of 0.40 and 1.71 for predicting no change", "least_change_taken_as_resolved": "0.8 eV"}}, "failed": {"a barrier's change between two metals on one substrate": "an error of 0.44 eV, against a bar of 0.40 and 0.38 for predicting no change", "work of separation": "an error in a change of 1.04 J/m², against a bar of 0.45 and 0.54 for predicting no change"}}, "known_limit": "Against measurements of liquid metals on crystals with a gap, this method's works of separation did worse than predicting no change. They are those of ideal, clean faces, and can be many times the measured ones, above all on diamond, SiC and nitrides. Our DFT code often warns that a k-mesh, which is shifted off Γ, lacks the crystal's symmetry. For 107 bulk crystals with that warning, the HSE06 gaps were within 0.1 eV of VASP's. Its effect on the slabs is untested.", "warnings": ["Only those faces of MgB₇ that have small cells were tried, so it may have one of lower energy.", "Nothing tests how far the two crystals would react in time, or whether this interface could be grown. Other faces, endings or oxygen contents can give very different values."], "caution": "Some of these results are doubtful; see the notes after them.", "substrate": {"formula": "MgB7", "space_group": "Imma", "lattice_lengths_A": [5.954, 10.416, 8.092], "face": "(010)", "cells_in_the_ending": 1, "outer_planes_before_relaxing": "Mg₂, B₄ at 1.0 Å, B₁₀ at 1.8 Å (the cut goes through a plane of Mg₄, and leaves it partly filled, with Mg₂)", "on_the_relaxed_bare_face": "each element's outermost atom lies at a depth of 0.0 Å for Mg and 1.5 Å for B", "hse06_gap_eV": 2.15, "r2scan_rvv10_gap_without_spin_orbit_coupling_eV": 1.67, "spin_orbit_coupling_included": false, "bare_ionisation_energy_eV": 4.61, "bare_electron_affinity_eV": 2.46}, "film": {"formula": "Ti3AlC", "space_group": "Pm-3m", "lattice_lengths_A": [4.163, 4.163, 4.163], "face": "(110)", "cells_in_the_ending": 1, "outer_planes_before_relaxing": "Ti, TiAlC at 1.5 Å, Ti₂ at 2.9 Å (the cut goes through a plane of Ti₂, and leaves it partly filled, with Ti)", "on_the_relaxed_bare_face": "each element's outermost atom lies at a depth of 0.0 Å for Ti, 1.0 Å for C and 1.3 Å for Al", "note": "The lattice lengths are the unstrained crystal's, and the bare levels the strained film's.", "bare_work_function_eV": 2.85}, "fit": "2 cells of Ti₃AlC(110) on 1 of MgB₇(010), with [1-10] along [100], in 48.2 Å² and 168 atoms; the film is strained by +1.1% and −2.8% in the plane and +0.7% along its normal", "values": {"electron_barrier_eV": 0.78, "hole_barrier_eV": 1.37, "work_of_separation_J_per_m2": 4.2, "shortest_distance_across_A": 2.12, "interface_dipole_eV": -0.39}, "standard_errors": {}, "definitions": {"electron_barrier_eV": "The substrate's conduction edge less the Fermi level.", "hole_barrier_eV": "The Fermi level less the substrate's valence edge.", "work_of_separation_J_per_m2": "The energy to part the interface into two relaxed slabs, with the film still strained.", "shortest_distance_across_A": "The shortest distance between an atom of the substrate and one of the film.", "interface_dipole_eV": "How far joining raises the film's levels against the substrate's, from where a common vacuum level puts them."}, "search": ["the learned potential PET-MAD, with D3's dispersion, relaxed 32 placings of 3 pairs of endings, and has a work of separation of 4.55 J/m² for this one", "MgB₇ ends, before relaxing and in one cell of its face, in Mg₂, B₄ at 1.0 Å, B₁₀ at 1.8 Å (the cut goes through a plane of Mg₄, and leaves it partly filled, with Mg₂)", "Ti₃AlC ends, before relaxing and in one cell of its face, in Ti, TiAlC at 1.5 Å, Ti₂ at 2.9 Å (the cut goes through a plane of Ti₂, and leaves it partly filled, with Ti)"], "other_endings": ["in the same DFT with Ti₃AlC ending in Ti₂, TiAlC at 1.5 Å, Ti₂ at 2.9 Å, which ranks 0.31 J/m² behind: electron barrier 0.54 eV, hole barrier 1.61 eV, dipole +0.69 eV and work of separation 3.88 J/m², with a bare work function of 3.69 eV for Ti₃AlC and Ti–B nearest across (its joined cell's furthest atom, of Ti, moved 0.89 Å; less sure, for a field in a slab, states deep in a bare slab's gap and a rearranged bare slab)", "in the same DFT with Ti₃AlC ending in TiAlC, Ti₂ at 1.5 Å, TiAlC at 2.9 Å, which ranks 0.88 J/m² behind: electron barrier 0.58 eV, hole barrier 1.58 eV, dipole +0.36 eV and work of separation 3.34 J/m², with a bare work function of 3.40 eV for Ti₃AlC and C–B nearest across (its joined cell's furthest atom, of Ti, moved 0.85 Å; less sure, for a field in a slab, states deep in a bare slab's gap and a rearranged bare slab)"], "bonding": "shortest distance across 2.12 Å (C–Mg, the film's atom first); contacts within 1.17 times their covalent radii and 0.7 Å of both atoms' shortest: C–Mg 4.2 per nm² at 2.12–2.14 Å, Ti–B 27.0 per nm² at 2.22–2.75 Å", "structure": {"cell_A": [[5.954, 0.0, 0.0], [0.0, 8.092, 0.0], [0.0, 0.0, 46.08]], "symbols": "Mg Mg B B B B B B B B B B B B B B B B B B B B B B B B B B B B Mg Mg Mg Mg B B B B B B B B B B B B B B B B B B B B B B B B B B B B Mg Mg Mg Mg B B B B B B B B B B B B B B B B B B B B B B B B B B B B Mg Mg Mg Mg B B B B B B B B B B B B B B B B B B B B B B B B B B B B Mg Mg Ti Ti Al C Ti Ti Ti Al C Ti Ti Ti Al C Ti Ti Ti Al C Ti Ti Ti Al C Ti Ti Ti Al C Ti Ti Ti Al C Ti Ti Ti Al C Ti", "substrate_atoms": 128, "positions_from_the_learned_potential_A": [[4.5, 1.99, 6.83], [5.93, 5.22, 7.31], [3.0, 4.26, 7.82], [5.94, 7.85, 7.75], [2.96, 0.98, 8.21], [0.03, 3.06, 8.06], [2.97, 2.67, 8.51], [0.03, 1.39, 8.51], [4.45, 3.7, 8.63], [1.46, 0.35, 8.6], [1.52, 3.7, 8.6], [4.5, 0.35, 8.6], [3.91, 5.39, 8.81], [0.95, 6.78, 8.82], [2.05, 5.39, 8.8], [5.01, 6.77, 8.83], [2.05, 2.72, 10.1], [5.03, 1.33, 10.1], [3.91, 2.72, 10.12], [0.93, 1.33, 10.09], [1.52, 4.41, 10.27], [4.48, 7.73, 10.27], [4.45, 4.41, 10.28], [1.47, 7.73, 10.27], [2.98, 5.47, 10.32], [0.0, 6.68, 10.33], [2.98, 7.17, 10.96], [0.0, 4.97, 10.95], [2.98, 3.84, 11.17], [0.0, 0.2, 11.17], [1.49, 6.07, 12.04], [4.47, 6.07, 12.04], [2.98, 1.1, 12.04], [0.0, 2.95, 12.04], [0.0, 0.2, 12.91], [2.98, 3.85, 12.91], [0.0, 4.98, 13.16], [2.98, 7.16, 13.16], [0.0, 6.67, 13.78], [2.98, 5.47, 13.78], [1.47, 7.73, 13.82], [4.45, 4.41, 13.82], [4.48, 7.73, 13.82], [1.51, 4.41, 13.82], [0.93, 1.32, 13.97], [3.9, 2.72, 13.97], [5.03, 1.32, 13.97], [2.05, 2.72, 13.97], [5.03, 6.77, 15.31], [2.05, 5.37, 15.31], [0.93, 6.77, 15.31], [3.9, 5.37, 15.31], [4.48, 0.36, 15.45], [1.51, 3.68, 15.45], [1.47, 0.36, 15.45], [4.45, 3.68, 15.45], [0.0, 1.43, 15.5], [2.98, 2.62, 15.5], [0.0, 3.11, 16.12], [2.98, 0.93, 16.12], [0.0, 7.89, 16.37], [2.98, 4.24, 16.37], [4.47, 2.02, 17.24], [1.49, 2.02, 17.24], [0.0, 5.14, 17.24], [2.98, 7.0, 17.24], [2.98, 4.24, 18.11], [0.0, 7.89, 18.11], [2.98, 0.93, 18.37], [0.0, 3.11, 18.37], [2.98, 2.62, 18.99], [0.0, 1.43, 18.99], [4.45, 3.68, 19.03], [1.47, 0.36, 19.03], [1.51, 3.68, 19.03], [4.48, 0.36, 19.03], [3.9, 5.37, 19.18], [0.93, 6.77, 19.18], [2.05, 5.37, 19.18], [5.03, 6.77, 19.18], [2.05, 2.72, 20.51], [5.03, 1.32, 20.51], [3.9, 2.72, 20.51], [0.93, 1.32, 20.51], [1.51, 4.41, 20.66], [4.48, 7.73, 20.66], [4.45, 4.41, 20.66], [1.47, 7.73, 20.66], [2.98, 5.47, 20.71], [0.0, 6.67, 20.71], [2.98, 7.16, 21.32], [0.0, 4.98, 21.32], [2.98, 3.85, 21.58], [0.0, 0.2, 21.58], [1.49, 6.07, 22.45], [4.47, 6.07, 22.45], [2.98, 1.1, 22.45], [0.0, 2.95, 22.45], [5.95, 0.2, 23.32], [2.98, 3.83, 23.3], [0.0, 4.96, 23.54], [2.97, 7.18, 23.54], [5.95, 6.66, 24.16], [2.98, 5.46, 24.16], [1.47, 7.74, 24.23], [4.46, 4.38, 24.21], [4.47, 7.75, 24.22], [1.51, 4.39, 24.21], [0.92, 1.33, 24.42], [3.9, 2.7, 24.37], [5.03, 1.33, 24.38], [2.05, 2.7, 24.4], [5.02, 6.76, 25.64], [2.05, 5.37, 25.64], [0.94, 6.76, 25.64], [3.9, 5.36, 25.65], [4.48, 0.35, 25.88], [1.52, 3.7, 25.88], [1.46, 0.33, 25.91], [4.44, 3.68, 25.85], [5.93, 1.36, 25.98], [2.99, 2.65, 25.94], [5.95, 3.16, 26.5], [2.97, 0.85, 26.58], [5.92, 7.81, 26.77], [3.03, 4.26, 26.81], [1.44, 2.07, 27.8], [1.37, 6.01, 27.78], [1.62, 2.09, 39.25], [5.87, 0.07, 38.08], [2.83, 0.07, 37.92], [5.92, 2.09, 38.21], [4.34, 2.09, 36.75], [1.39, 2.09, 36.52], [2.95, 0.07, 35.1], [5.89, 0.07, 35.16], [2.97, 2.09, 35.14], [1.49, 2.09, 33.67], [4.46, 2.09, 33.67], [5.94, 0.06, 32.22], [2.95, 0.07, 32.19], [5.95, 2.08, 32.2], [4.46, 2.07, 30.76], [1.45, 2.09, 30.71], [2.95, 0.14, 29.28], [5.85, 0.03, 29.2], [2.98, 2.17, 29.31], [4.37, 2.1, 27.69], [1.62, 6.14, 39.25], [5.87, 4.12, 38.08], [2.83, 4.12, 37.92], [5.92, 6.14, 38.21], [4.34, 6.14, 36.75], [1.39, 6.14, 36.52], [2.95, 4.12, 35.1], [5.89, 4.12, 35.16], [2.97, 6.14, 35.14], [1.49, 6.14, 33.67], [4.46, 6.14, 33.67], [5.93, 4.11, 32.19], [2.95, 4.13, 32.19], [5.94, 6.13, 32.2], [4.43, 6.16, 30.75], [1.42, 6.15, 30.68], [2.99, 4.17, 29.32], [5.86, 4.07, 29.23], [2.94, 6.23, 29.22], [4.41, 6.09, 27.84]], "relaxed_positions_A": [[4.5, 1.99, 6.83], [5.93, 5.22, 7.31], [3.0, 4.26, 7.82], [5.94, 7.85, 7.75], [2.96, 0.98, 8.21], [0.03, 3.06, 8.06], [2.97, 2.67, 8.51], [0.03, 1.39, 8.51], [4.45, 3.7, 8.63], [1.46, 0.35, 8.6], [1.52, 3.7, 8.6], [4.5, 0.35, 8.6], [3.91, 5.39, 8.81], [0.95, 6.78, 8.82], [2.05, 5.39, 8.8], [5.01, 6.77, 8.83], [2.05, 2.72, 10.1], [5.03, 1.33, 10.1], [3.91, 2.72, 10.12], [0.93, 1.33, 10.09], [1.52, 4.41, 10.27], [4.48, 7.73, 10.27], [4.45, 4.41, 10.28], [1.47, 7.73, 10.27], [2.98, 5.47, 10.32], [0.0, 6.68, 10.33], [2.98, 7.17, 10.96], [0.0, 4.97, 10.95], [2.98, 3.84, 11.17], [0.0, 0.2, 11.17], [1.49, 6.07, 12.04], [4.47, 6.07, 12.04], [2.98, 1.1, 12.04], [0.0, 2.95, 12.04], [0.0, 0.2, 12.91], [2.98, 3.85, 12.91], [0.0, 4.98, 13.16], [2.98, 7.16, 13.16], [0.0, 6.67, 13.78], [2.98, 5.47, 13.78], [1.47, 7.73, 13.82], [4.45, 4.41, 13.82], [4.48, 7.73, 13.82], [1.51, 4.41, 13.82], [0.93, 1.32, 13.97], [3.9, 2.72, 13.97], [5.03, 1.32, 13.97], [2.05, 2.72, 13.97], [5.03, 6.77, 15.31], [2.05, 5.37, 15.31], [0.93, 6.77, 15.31], [3.9, 5.37, 15.31], [4.48, 0.36, 15.45], [1.51, 3.68, 15.45], [1.47, 0.36, 15.45], [4.45, 3.68, 15.45], [0.0, 1.43, 15.5], [2.98, 2.62, 15.5], [0.0, 3.11, 16.12], [2.98, 0.93, 16.12], [0.0, 7.89, 16.37], [2.98, 4.24, 16.37], [4.47, 2.02, 17.24], [1.49, 2.02, 17.24], [0.0, 5.14, 17.24], [2.98, 7.0, 17.24], [2.98, 4.24, 18.11], [0.0, 7.89, 18.11], [2.98, 0.93, 18.37], [0.0, 3.11, 18.37], [2.98, 2.62, 18.99], [0.0, 1.43, 18.99], [4.45, 3.68, 19.03], [1.47, 0.36, 19.03], [1.51, 3.68, 19.03], [4.48, 0.36, 19.03], [3.9, 5.37, 19.18], [0.93, 6.77, 19.18], [2.05, 5.37, 19.18], [5.03, 6.77, 19.18], [2.05, 2.72, 20.51], [5.03, 1.32, 20.51], [3.9, 2.72, 20.51], [0.93, 1.32, 20.51], [1.51, 4.41, 20.66], [4.48, 7.73, 20.66], [4.45, 4.41, 20.66], [1.47, 7.73, 20.66], [2.98, 5.47, 20.71], [0.0, 6.67, 20.71], [2.98, 7.16, 21.32], [0.0, 4.98, 21.32], [2.98, 3.85, 21.58], [0.0, 0.2, 21.58], [1.49, 6.07, 22.45], [4.47, 6.07, 22.45], [2.98, 1.1, 22.45], [0.0, 2.95, 22.45], [5.95, 0.21, 23.33], [2.98, 3.82, 23.33], [0.01, 4.97, 23.58], [2.98, 7.16, 23.57], [5.95, 6.68, 24.18], [2.98, 5.46, 24.18], [1.48, 7.75, 24.25], [4.46, 4.38, 24.23], [4.47, 7.74, 24.24], [1.51, 4.39, 24.24], [0.92, 1.33, 24.45], [3.9, 2.7, 24.39], [5.03, 1.32, 24.4], [2.06, 2.7, 24.43], [5.02, 6.77, 25.68], [2.06, 5.36, 25.66], [0.95, 6.77, 25.66], [3.91, 5.36, 25.67], [4.46, 0.36, 25.9], [1.51, 3.69, 25.9], [1.47, 0.35, 25.93], [4.45, 3.67, 25.87], [5.93, 1.38, 26.0], [2.99, 2.64, 25.97], [5.96, 3.14, 26.52], [2.98, 0.89, 26.62], [5.93, 7.82, 26.79], [3.03, 4.27, 26.81], [1.44, 2.09, 27.82], [1.37, 5.99, 27.79], [1.59, 2.11, 39.31], [5.84, 0.09, 38.14], [2.8, 0.09, 37.99], [5.89, 2.11, 38.27], [4.31, 2.11, 36.81], [1.36, 2.11, 36.58], [2.91, 0.09, 35.16], [5.86, 0.09, 35.22], [2.93, 2.11, 35.21], [1.45, 2.11, 33.73], [4.43, 2.11, 33.74], [5.89, 0.08, 32.3], [2.91, 0.08, 32.25], [5.91, 2.1, 32.26], [4.42, 2.06, 30.82], [1.4, 2.05, 30.74], [2.94, 0.13, 29.26], [5.84, 0.04, 29.28], [2.94, 2.15, 29.35], [4.39, 2.19, 27.78], [1.59, 6.15, 39.31], [5.84, 4.13, 38.14], [2.8, 4.13, 37.99], [5.89, 6.16, 38.27], [4.31, 6.16, 36.81], [1.36, 6.15, 36.58], [2.91, 4.13, 35.16], [5.86, 4.13, 35.22], [2.93, 6.16, 35.21], [1.45, 6.15, 33.73], [4.43, 6.15, 33.74], [5.86, 4.13, 32.26], [2.91, 4.14, 32.26], [5.91, 6.15, 32.25], [4.38, 6.2, 30.81], [1.39, 6.16, 30.7], [3.01, 4.16, 29.39], [5.84, 4.08, 29.36], [2.91, 6.22, 29.23], [4.44, 6.06, 27.9]], "largest_force_eV_per_A": 0.061}, "notes_on_the_results": {"warnings": ["Alone, the slab of MgB₇ has states deep in its gap, as a face that isn't fully reconstructed does. Its bare levels, the dipole and the work may therefore be far from a real surface's, and so may the line-up where the crystals hardly bond.", "The joined cell has rearranged, moving an atom of Mg in MgB₇ by 1.9 Å, and another search could end elsewhere.", "Alone, the slab of MgB₇ has rearranged, moving an atom of Mg by 1.7 Å. Its bare levels are that slab's, and the work is measured against it."]}, "run_times": ["structure search with the learned potential PET-MAD and D3 (168 atoms): 402 s on 16 vCPUs (Intel Xeon).", "r²SCAN+rVV10 potentials and edges of a bulk crystal in our DFT code (32 atoms): 11 s on 16 vCPUs (Intel Xeon).", "HSE06 band edges of a bulk crystal in our DFT code (32 atoms): 22 s on 16 vCPUs (Intel Xeon).", "r²SCAN+rVV10 relaxation of a slab in our DFT code, 7 runs (40 to 168 atoms): 45 to 759 s each on 16 vCPUs (AMD EPYC, Intel Xeon).", "r²SCAN+rVV10 single point of a slab in our DFT code, 7 runs (40 to 168 atoms): 25 to 297 s each on 16 vCPUs (AMD EPYC, Intel Xeon)."]}